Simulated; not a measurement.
{"formula": "Ta4MnSi3", "space_group": "I4/mcm", "property": "orbital make-up of the electronic states", "method": {"name": "r²SCAN, with Löwdin's projections of the states", "program": "our DFT code", "known_error": "In our tests on 61 crystals, our DFT code and VASP agreed within 0.05 eV on a centre and 1 point on a share nine times in ten, but another choice of orbitals often changes a share by 10 to 60% of itself, and typically moves a centre by 0.1 eV, or by 0.3 for an early metal's d and 0.7 for a metal's p."}, "notes": ["Our DFT code projects the states on free atoms' orbitals, made orthogonal by Löwdin's method, and our own script averages over energy, so counts and shares are approximate.", "A shell's centre is the mean energy of the middle 80% of its filled states, over all its element's atoms, and its marks are the means around their 10% and 90% points. Its count includes its share of the bonds, so a formally empty shell has one too.", "Energies are from the Fermi level, and states are counted down to −12 eV, or −17 for Ta 5d and Si 3p. A shell may have gaps between its marks, so its centre is a mean and needn't be a level. Weight in a distant band can pull a mark far out, and the centre too.", "Densities of states are of both spins, and are converged to about 5%, except beside narrow peaks and in dips. Those at the Fermi level are averaged over about 0.1 eV, so beside a steep edge they take in its tail.", "The rest of the states lies in shells that aren't named, such as most elements' outer s, or in no orbital, as between the atoms. Most metals' empty p shells aren't projected on, so their neighbours' counts and shares take in part of that weight.", "These states are calculated without spin–orbit coupling, which would split Ta 5d.", "The remaining notes are on the crystal's structure and ground state.", "r²SCAN can give a metal moments that are too large, or that the real one lacks, and can choose the wrong order."], "caution": "The crystal's structure or ground state is in some doubt; see the notes after the results.", "structure": {"cell": {"a": 9.889, "c": 4.934}, "sites": [["Ta", "16k", 0.0809, 0.2179, 0], ["Mn", "4b", 0, 0.5, 0.25], ["Si", "4a", 0, 0, 0.25], ["Si", "8h", 0.1556, 0.6556, 0]], "relaxed_in": "r²SCAN", "starting_structure": "a guess, made by putting other elements into a known structure and scaling its cell"}, "values": {"filled_shells": {"Ta 5d": {"electrons_per_atom": 4.2, "centre_eV": -2.75, "lower_mark_eV": -6.6, "upper_mark_eV": -0.6}, "Mn 3d": {"electrons_per_atom": 5.8, "centre_eV": -2.54, "lower_mark_eV": -4.4, "upper_mark_eV": -0.6}, "Si 3p": {"electrons_per_atom": 3.0, "centre_eV": -4.16, "lower_mark_eV": -7.1, "upper_mark_eV": -1.8}}, "states_at_the_fermi_level_per_eV_per_atom": 0.31, "mean_states_per_eV_per_atom_in_ranges_from_the_fermi_level": {"−1.5 to 0 eV": 0.6, "−0.3 to 0 eV": 0.37, "0 to 0.3 eV": 0.38, "0 to 1.5 eV": 0.49}, "shares_at_the_fermi_level_percent": {"Ta 5d": 63, "Mn 3d": 17, "Si 3p": 10, "the rest": 10}, "states_at_the_fermi_level_per_eV_per_atom_of_its_element": {"Ta 5d": 0.39, "Mn 3d": 0.43, "Si 3p": 0.079}}, "ground_state": {"method": "r²SCAN", "program": "our DFT code", "energy_above_hull_meV_per_atom": 48, "magnetic_order": "antiferromagnetic"}, "notes_on_the_results": {"notes": ["Within 1.5 eV of the Fermi level the density of states, per eV and atom and averaged over about 0.1 eV, is highest (0.86) at the lower end of that range. Within 1.5 eV of the Fermi level it is lowest (0.30) at −0.05 eV.", "The remaining notes are on the crystal's structure and ground state.", "A non-collinear magnetic order, of which none was calculated, is likely to be lower.", "In its magnetic order, a distortion shifts atoms by up to 0.01 Å, which is averaged out in the structure that is given."]}, "run_times": {"this_property": ["Our DFT code, r²SCAN single point with density of states (64 atoms, 4×4×4 k-mesh, 7×7×7 k-mesh for the density of states, spin-polarised): 8.6 min on 16 vCPUs (AMD EPYC)."]}}